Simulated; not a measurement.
{"formula": "Fr4IBr3", "space_group": "Cmmm", "property": "Bader charges", "method": {"name": "r²SCAN+rVV10, with Bader's analysis of the density", "program": "our DFT code", "known_error": "In our tests on over 100 crystals, our DFT code's and VASP's mean charges of an element differed by 0.01 e in the median, and by about 0.3 e at most, in perchlorates, where our DFT code's match a calculation with all the electrons."}, "notes": ["A Bader charge is not an oxidation state: in a salt it's usually smaller, and in an alloy it also counts how the atoms share the space.", "Our own script averages the atoms' charges, and gives any maximum of the density on a bond between two like atoms of a non-metal or metalloid to those atoms.", "The values leave out spin–orbit coupling.", "The remaining notes are on the crystal's structure and ground state.", "Nearly all the compounds of Fr from which the hull is built are copies of like elements' compounds, so a missing competing phase is likelier than usual.", "The gap of a halide in r²SCAN+rVV10 is typically 25 to 35% too narrow, by our tests.", "With spin–orbit coupling a gap in r²SCAN+rVV10 is usually too narrow, so it needn't be nearer the real one than the gap without."], "values": {"mean_charges_e": {"Fr": 0.84, "I": -0.81, "Br": -0.85}, "mean_basin_volumes_Å3": {"Fr": 46.8, "I": 61.2, "Br": 49.4}}, "structure": {"cell": {"a": 10.584, "b": 14.973, "c": 5.294}, "sites": [["Fr", "4g", 0.2376, 0, 0], ["Fr", "4j", 0, 0.2441, 0.5], ["I", "2c", 0.5, 0, 0.5], ["Br", "2d", 0, 0, 0.5], ["Br", "4e", 0.25, 0.25, 0]], "relaxed_in": "r²SCAN+rVV10", "starting_structure": "a guess, made by putting other elements into another crystal's structure, with its cell estimated from like compounds, by learned potentials and a fit to DFT's volumes"}, "ground_state": {"method": "r²SCAN+rVV10", "program": "our DFT code", "energy_above_hull_meV_per_atom": 61, "magnetic_order": "none"}, "notes_on_the_results": {"notes": ["The basins leave out 5% of the cell, where the density is under 0.001 electrons per bohr³."]}, "run_times": {"this_property": ["Our DFT code, r²SCAN+rVV10 single point with Bader charges (8 atoms, 96 k-points): 47 s on 4 vCPUs (Intel Xeon)."]}}